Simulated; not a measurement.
{"series": "Pairs of Be on a site of Ga with a defect on a site of O in β-Ga2O3, at the charge +3", "what_changes": "the partner", "about": "These values are gathered from the members' own records, and the series may have further members that aren't given here. A pair of members is compared in the methods that have both. The methods disagree on it if two put it in opposite orders, each by more than any stated margin, and it's otherwise too close to tell if one is within that margin. Signs are counted likewise. A percentage is null where the mean size is within the margin. Agreement between methods doesn't show that they're right.", "quantities": [{"quantity": "the relaxation volume with the Fermi level tied to the conduction band's edge, in Å³", "methods_and_checks": ["Plane-wave PAW DFT, from supercells' stresses, with each method on its own lattice. Against measurements, and as a share of their mean size, HSE06 missed the volumes of 12 dopants in Si, Ge, GaAs and diamond by 20% on average, the pressure shifts of 16 levels in Si, Ge, GaAs and InP by 19%, and the traceless dipoles of 6 defects in Si and diamond by 26%, with every clear sign right. Most of those levels' shifts are largely the band's own. No other host was checked, and so no oxide or nitride."], "members": [{"member": "C on a site of O", "HSE06": 28.2, "DD-r²SCAN": 26.6, "r²SCAN": 26.2}, {"member": "S on a site of O", "HSE06": 32.5, "DD-r²SCAN": 31.3, "r²SCAN": 30.9}], "agreement": {"margin": 0.7, "all methods": {"on_each_member's_sign": {"agree": 2, "disagree": 0}, "on_each_pair's_order": {"agree": 1, "disagree": 0}}, "DD-r²SCAN against HSE06": {"on_each_member's_sign": {"agree": 2, "disagree": 0}, "on_each_pair's_order": {"agree": 1, "disagree": 0}, "mean_difference": -1.4, "mean_absolute_difference_as_percent_of_the_mean_size": 4.6, "mean_absolute_difference_in_changes_between_members_as_percent_of_their_mean_size": 9.3}, "r²SCAN against HSE06": {"on_each_member's_sign": {"agree": 2, "disagree": 0}, "on_each_pair's_order": {"agree": 1, "disagree": 0}, "mean_difference": -1.8, "mean_absolute_difference_as_percent_of_the_mean_size": 5.9, "mean_absolute_difference_in_changes_between_members_as_percent_of_their_mean_size": 9.3}}}]}